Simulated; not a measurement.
{"material": "P6₃/mmc MoS₂(0001) on P2₁/c TlAsS₂(001)", "family": "junctions of semiconductors and insulators", "design": {"substrate": "TlAsS2", "film": "MoS2", "fit": 1}, "method": "One abrupt interface between two stoichiometric slabs in vacuum, at 0 K, with the film strained to the substrate. Indices are on the axes of each space group's standard setting. Each crystal was relaxed beforehand in r²SCAN+rVV10 in VASP. The learned potential PET-MAD ranked its faces and endings, and with D3 chose the arrangement, and but for magnetic metals and some other magnets set the film's thinning and inner displacements and each slab's far face, which DFT holds as they are. r²SCAN+rVV10 in our DFT code (PAW, 480 eV, dipole correction) relaxed up to 6 Å on each side of the interface, and the same atoms of each slab alone, for up to three pairs of endings. The values are those of the pair with the highest work of separation less the cost of its two cuts, which is the potential's less what the bare slabs gain in DFT. Band edges are those of the unstrained bulk crystals in HSE06, plus any spin–orbit shift from r²SCAN in VASP, lined up by the atoms' potentials in each slab's middle, and followed to the interface along any field there.", "check_against_measurements": {"summary": "The valence offsets were compared with published measurements on 103 pairs, whatever face was measured, and the conduction offsets on 40, many of them derived from measured gaps. They were 0.91 and 0.93 eV off (root mean square). Half of the valence offsets were within 0.38 eV, but 19 missed by over 1 eV, and the worst by 3.9 eV. Sorted afterwards, those with a face that is said to be made neutral by a partly filled plane, or with a warning of a field, did no better than predicting no change, and those with a gap of over 6 eV were about 1.2 eV off. The work and the dipole are unchecked. About a fifth of the library was added after this comparison: most of its magnets, ordered alloys and semimetals, every crystal of over 24 atoms, and those with Pr, Nd or a noble gas.", "properties": {"valence offset": {"bar": "missed, with a mean error in a change of 0.92 eV, against a bar of 0.35 and 1.76 for predicting no change", "least_change_taken_as_resolved": "0.95 eV"}, "conduction offset": {"bar": "missed, with a mean error in a change of 0.70 eV, against a bar of 0.35 and 1.42 for predicting no change", "least_change_taken_as_resolved": "0.95 eV"}}}, "warnings": ["Only those faces of TlAsS₂ that have small cells were tried, so it may have one of lower energy.", "Nothing tests how far the two crystals would react in time, or whether this interface could be grown. Other faces, endings or oxygen contents can give very different values."], "substrate": {"formula": "TlAsS2", "space_group": "P2_1/c", "lattice_lengths_A": [6.108, 11.357, 12.302], "face": "(001)", "cells_in_the_ending": 1, "outer_planes_before_relaxing": "Tl, TlS at 0.7 Å, AsS at 1.1 Å, S₂ at 1.5 Å", "on_the_relaxed_bare_face": "each element's outermost atom lies at a depth of 0.0 Å for Tl, 0.7 Å for S and 0.9 Å for As", "hse06_gap_eV": 2.16, "r2scan_rvv10_gap_without_spin_orbit_coupling_eV": 1.78, "spin_orbit_coupling_included": true, "bare_ionisation_energy_eV": 5.24, "bare_electron_affinity_eV": 3.09}, "film": {"formula": "MoS2", "space_group": "P6_3/mmc", "lattice_lengths_A": [3.175, 3.175, 12.402], "face": "(0001)", "cells_in_the_ending": 1, "outer_planes_before_relaxing": "S, Mo at 1.6 Å", "on_the_relaxed_bare_face": "each element's outermost atom lies at a depth of 0.0 Å for S and 1.6 Å for Mo", "note": "The lattice lengths are the unstrained crystal's, and the bare levels the strained film's.", "hse06_gap_eV": 1.45, "r2scan_rvv10_gap_without_spin_orbit_coupling_eV": 1.01, "spin_orbit_coupling_included": true, "bare_ionisation_energy_eV": 5.7, "bare_electron_affinity_eV": 4.26}, "fit": "8 cells of MoS₂(0001) on 1 of TlAsS₂(001), with [11-20] along [100], in 69.4 Å² and 160 atoms; the film is strained by +3.3% and −3.8% in the plane and +0.9% along its normal", "values": {"valence_offset_eV": -0.23, "conduction_offset_eV": -0.94, "work_of_separation_J_per_m2": 0.33, "shortest_distance_across_A": 3.15, "interface_dipole_eV": 0.23, "alignment": "staggered (type II), with the lower conduction edge in MoS₂ and the higher valence edge in TlAsS₂"}, "standard_errors": {}, "definitions": {"valence_offset_eV": "The film's valence edge less the substrate's.", "conduction_offset_eV": "The film's conduction edge less the substrate's.", "work_of_separation_J_per_m2": "The energy to part the interface into two relaxed slabs, with the film still strained.", "shortest_distance_across_A": "The shortest distance between an atom of the substrate and one of the film.", "interface_dipole_eV": "How far joining raises the film's levels against the substrate's, from where a common vacuum level puts them."}, "search": ["the learned potential PET-MAD, with D3's dispersion, relaxed 32 placings, and has a work of separation of 0.33 J/m² for this one", "TlAsS₂ ends, before relaxing and in one cell of its face, in Tl, TlS at 0.7 Å, AsS at 1.1 Å, S₂ at 1.5 Å", "MoS₂ ends, before relaxing and in one cell of its face, in S, Mo at 1.6 Å"], "other_endings": [], "bonding": "shortest distance across 3.15 Å (S–Tl, the film's atom first); contacts within 1.17 times their covalent radii and 0.7 Å of both atoms' shortest: none", "structure": {"cell_A": [[6.108, 0.0, 0.0], [0.0, 11.357, 0.0], [0.0, 0.0, 60.48]], "symbols": "Tl Tl S As S S S As As S S S As S Tl Tl Tl Tl S As S S S As As S S S As S Tl Tl Tl Tl S As S S S As As S S S As S Tl Tl Tl Tl S As S S S As As S S S As S Tl Tl S Mo S S Mo S S Mo S S Mo S S Mo S S Mo S S Mo S S Mo S S Mo S S Mo S S Mo S S Mo S S Mo S S Mo S S Mo S S Mo S S Mo S S Mo S S Mo S S Mo S S Mo S S Mo S S Mo S S Mo S S Mo S S Mo S S Mo S S Mo S S Mo S S Mo S S Mo S S Mo S", "substrate_atoms": 64, "positions_from_the_learned_potential_A": [[5.2, 9.48, 6.91], [1.96, 6.41, 7.31], [2.05, 9.42, 7.66], [3.11, 1.17, 7.86], [5.28, 0.84, 7.94], [3.02, 3.43, 8.25], [5.03, 6.23, 8.28], [5.27, 3.9, 8.46], [2.3, 9.61, 9.82], [2.51, 0.56, 10.04], [4.56, 9.1, 10.06], [2.26, 6.43, 10.31], [4.42, 6.8, 10.43], [5.53, 3.76, 10.63], [5.59, 0.82, 10.94], [2.36, 3.65, 11.49], [0.73, 7.81, 12.8], [3.48, 10.73, 13.38], [3.66, 7.8, 13.65], [4.82, 4.69, 13.79], [0.87, 5.04, 13.96], [4.65, 2.41, 14.17], [0.46, 10.92, 14.36], [0.77, 1.88, 14.51], [3.86, 7.56, 15.8], [4.17, 5.25, 15.96], [6.09, 8.09, 16.15], [3.76, 10.72, 16.35], [5.92, 10.36, 16.52], [0.97, 2.12, 16.67], [1.15, 5.05, 16.94], [3.9, 2.13, 17.51], [2.24, 9.23, 18.76], [5.0, 6.3, 19.34], [5.18, 9.23, 19.61], [0.23, 0.99, 19.75], [2.39, 0.64, 19.92], [0.06, 3.27, 20.13], [1.98, 6.11, 20.32], [2.29, 3.8, 20.47], [5.38, 9.48, 21.77], [5.69, 0.43, 21.92], [1.5, 8.95, 22.11], [5.27, 6.32, 22.31], [1.33, 6.67, 22.48], [2.49, 3.55, 22.63], [2.67, 0.62, 22.9], [5.42, 3.55, 23.47], [3.82, 7.76, 24.85], [0.57, 10.56, 25.4], [0.66, 7.64, 25.71], [1.76, 4.62, 25.8], [3.92, 4.98, 25.86], [1.64, 2.3, 26.0], [3.63, 10.82, 26.28], [3.88, 1.76, 26.42], [0.93, 7.47, 27.88], [1.21, 5.13, 28.01], [3.17, 7.97, 28.11], [0.84, 10.52, 28.37], [3.02, 10.24, 28.49], [4.02, 1.99, 28.57], [4.24, 5.0, 28.85], [0.94, 2.07, 29.03], [0.68, 2.67, 53.57], [5.26, 3.64, 52.01], [0.68, 2.67, 50.46], [5.25, 3.64, 47.4], [0.67, 2.67, 45.84], [5.25, 3.64, 44.28], [0.67, 2.68, 41.14], [5.25, 3.64, 39.58], [0.67, 2.68, 38.02], [5.25, 3.62, 34.99], [0.67, 2.65, 33.43], [5.26, 3.6, 31.87], [5.26, 5.51, 53.57], [3.73, 6.48, 52.01], [5.26, 5.51, 50.46], [3.73, 6.48, 47.4], [5.25, 5.51, 45.84], [3.73, 6.48, 44.28], [5.25, 5.52, 41.14], [3.73, 6.48, 39.58], [5.26, 5.52, 38.02], [3.72, 6.46, 34.98], [5.25, 5.49, 33.42], [3.73, 6.46, 31.87], [3.73, 2.67, 53.57], [2.2, 3.64, 52.01], [3.73, 2.67, 50.46], [2.2, 3.64, 47.4], [3.73, 2.67, 45.84], [2.2, 3.64, 44.28], [3.73, 2.68, 41.14], [2.2, 3.64, 39.58], [3.73, 2.68, 38.02], [2.2, 3.62, 34.99], [3.73, 2.64, 33.43], [2.21, 3.61, 31.87], [2.2, 5.51, 53.57], [0.68, 6.48, 52.01], [2.2, 5.51, 50.46], [0.67, 6.48, 47.4], [2.2, 5.51, 45.84], [0.67, 6.48, 44.28], [2.2, 5.52, 41.14], [0.67, 6.48, 39.58], [2.2, 5.52, 38.02], [0.67, 6.46, 34.98], [2.2, 5.49, 33.42], [0.67, 6.45, 31.85], [0.68, 8.35, 53.57], [5.26, 9.32, 52.01], [0.68, 8.35, 50.46], [5.25, 9.32, 47.4], [0.67, 8.35, 45.84], [5.25, 9.32, 44.28], [0.67, 8.36, 41.14], [5.25, 9.32, 39.58], [0.67, 8.35, 38.02], [5.25, 9.29, 34.98], [0.67, 8.33, 33.42], [5.25, 9.29, 31.86], [5.26, 11.19, 53.57], [3.73, 0.8, 52.01], [5.26, 11.19, 50.46], [3.73, 0.8, 47.4], [5.25, 11.19, 45.84], [3.73, 0.8, 44.28], [5.25, 11.19, 41.14], [3.73, 0.8, 39.58], [5.26, 11.19, 38.02], [3.72, 0.77, 34.99], [5.24, 11.16, 33.43], [3.72, 0.77, 31.87], [3.73, 8.35, 53.57], [2.2, 9.32, 52.01], [3.73, 8.35, 50.46], [2.2, 9.32, 47.4], [3.73, 8.35, 45.84], [2.2, 9.32, 44.28], [3.73, 8.36, 41.14], [2.2, 9.32, 39.58], [3.73, 8.35, 38.02], [2.19, 9.29, 34.98], [3.72, 8.33, 33.42], [2.2, 9.3, 31.86], [2.2, 11.19, 53.57], [0.68, 0.8, 52.01], [2.2, 11.19, 50.46], [0.67, 0.8, 47.4], [2.2, 11.19, 45.84], [0.67, 0.8, 44.28], [2.2, 11.19, 41.14], [0.67, 0.8, 39.58], [2.2, 11.19, 38.02], [0.67, 0.77, 34.99], [2.2, 11.16, 33.43], [0.67, 0.76, 31.89]], "relaxed_positions_A": [[5.2, 9.48, 6.91], [1.96, 6.41, 7.31], [2.05, 9.42, 7.66], [3.11, 1.17, 7.86], [5.28, 0.84, 7.94], [3.02, 3.43, 8.25], [5.03, 6.23, 8.28], [5.27, 3.9, 8.46], [2.3, 9.61, 9.82], [2.51, 0.56, 10.04], [4.56, 9.1, 10.06], [2.26, 6.43, 10.31], [4.42, 6.8, 10.43], [5.53, 3.76, 10.63], [5.59, 0.82, 10.94], [2.36, 3.65, 11.49], [0.73, 7.81, 12.8], [3.48, 10.73, 13.38], [3.66, 7.8, 13.65], [4.82, 4.69, 13.79], [0.87, 5.04, 13.96], [4.65, 2.41, 14.17], [0.46, 10.92, 14.36], [0.77, 1.88, 14.51], [3.86, 7.56, 15.8], [4.17, 5.25, 15.96], [6.09, 8.09, 16.15], [3.76, 10.72, 16.35], [5.92, 10.36, 16.52], [0.97, 2.12, 16.67], [1.15, 5.05, 16.94], [3.9, 2.13, 17.51], [2.24, 9.23, 18.76], [5.0, 6.3, 19.34], [5.18, 9.23, 19.61], [0.23, 0.99, 19.75], [2.39, 0.64, 19.92], [0.06, 3.27, 20.13], [1.98, 6.11, 20.32], [2.29, 3.8, 20.47], [5.38, 9.48, 21.77], [5.69, 0.43, 21.92], [1.5, 8.95, 22.11], [5.27, 6.32, 22.31], [1.33, 6.67, 22.48], [2.49, 3.55, 22.63], [2.67, 0.62, 22.9], [5.42, 3.55, 23.47], [3.81, 7.77, 24.78], [0.5, 10.61, 25.38], [0.64, 7.71, 25.68], [1.78, 4.66, 25.79], [3.96, 4.99, 25.87], [1.62, 2.35, 26.03], [3.57, 10.85, 26.3], [3.87, 1.79, 26.41], [0.89, 7.52, 27.85], [1.24, 5.18, 27.99], [3.13, 8.02, 28.13], [0.78, 10.56, 28.38], [2.96, 10.29, 28.5], [4.08, 2.06, 28.56], [4.31, 5.03, 28.82], [0.96, 2.09, 29.03], [0.66, 2.59, 53.62], [5.24, 3.56, 52.06], [0.66, 2.59, 50.5], [5.24, 3.56, 47.44], [0.66, 2.59, 45.88], [5.24, 3.56, 44.32], [0.66, 2.6, 41.18], [5.24, 3.56, 39.62], [0.66, 2.59, 38.06], [5.24, 3.6, 34.95], [0.67, 2.63, 33.4], [5.25, 3.59, 31.84], [5.24, 5.43, 53.62], [3.72, 6.39, 52.06], [5.24, 5.43, 50.5], [3.71, 6.4, 47.44], [5.24, 5.43, 45.88], [3.71, 6.4, 44.32], [5.24, 5.43, 41.18], [3.71, 6.4, 39.62], [5.24, 5.43, 38.06], [3.72, 6.43, 34.95], [5.24, 5.47, 33.39], [3.71, 6.45, 31.84], [3.72, 2.59, 53.62], [2.19, 3.56, 52.06], [3.72, 2.59, 50.5], [2.19, 3.56, 47.44], [3.71, 2.59, 45.88], [2.18, 3.56, 44.32], [3.71, 2.6, 41.18], [2.19, 3.56, 39.62], [3.72, 2.59, 38.06], [2.19, 3.6, 34.95], [3.72, 2.63, 33.4], [2.19, 3.6, 31.84], [2.19, 5.43, 53.62], [0.66, 6.39, 52.06], [2.19, 5.43, 50.5], [0.66, 6.4, 47.44], [2.19, 5.43, 45.88], [0.66, 6.4, 44.32], [2.19, 5.43, 41.18], [0.66, 6.4, 39.62], [2.19, 5.43, 38.06], [0.66, 6.44, 34.95], [2.19, 5.47, 33.39], [0.66, 6.44, 31.82], [0.66, 8.27, 53.62], [5.24, 9.23, 52.06], [0.66, 8.27, 50.5], [5.24, 9.23, 47.44], [0.66, 8.27, 45.88], [5.24, 9.23, 44.32], [0.66, 8.27, 41.18], [5.24, 9.24, 39.62], [0.66, 8.27, 38.06], [5.24, 9.27, 34.96], [0.66, 8.31, 33.39], [5.24, 9.28, 31.83], [5.24, 11.11, 53.62], [3.72, 0.72, 52.06], [5.24, 11.11, 50.5], [3.71, 0.72, 47.44], [5.24, 11.11, 45.88], [3.71, 0.72, 44.32], [5.24, 11.11, 41.18], [3.71, 0.72, 39.62], [5.24, 11.11, 38.06], [3.71, 0.76, 34.96], [5.24, 11.14, 33.41], [3.71, 0.75, 31.84], [3.72, 8.27, 53.62], [2.19, 9.23, 52.06], [3.72, 8.27, 50.5], [2.19, 9.23, 47.44], [3.71, 8.27, 45.88], [2.18, 9.23, 44.32], [3.71, 8.27, 41.18], [2.19, 9.24, 39.62], [3.72, 8.27, 38.06], [2.18, 9.27, 34.96], [3.71, 8.31, 33.4], [2.19, 9.28, 31.84], [2.19, 11.11, 53.62], [0.66, 0.72, 52.06], [2.19, 11.11, 50.5], [0.66, 0.72, 47.44], [2.19, 11.11, 45.88], [0.66, 0.72, 44.32], [2.19, 11.11, 41.18], [0.66, 0.72, 39.62], [2.19, 11.11, 38.06], [0.66, 0.76, 34.97], [2.19, 11.14, 33.41], [0.66, 0.75, 31.86]], "largest_force_eV_per_A": 0.016}, "run_times": ["structure search with the learned potential PET-MAD and D3 (160 atoms): 225 s on 16 vCPUs (AMD EPYC).", "r²SCAN+rVV10 potentials and edges of a bulk crystal in our DFT code, 2 runs (6 to 32 atoms): 5 to 12 s each on 16 vCPUs (AMD EPYC, Intel Xeon).", "HSE06 band edges of a bulk crystal in our DFT code (32 atoms): 22 s on 60 vCPUs (AMD EPYC).", "HSE06 band edges of a bulk crystal in our DFT code (6 atoms): 6 s on 16 vCPUs (AMD EPYC).", "r²SCAN+rVV10 relaxation of a slab in our DFT code, 3 runs (64 to 160 atoms): 42 to 1,033 s each on 16 vCPUs (AMD EPYC).", "r²SCAN+rVV10 single point of a slab in our DFT code, 3 runs (64 to 160 atoms): 30 to 263 s each on 16 vCPUs (AMD EPYC, Intel Xeon)."]}